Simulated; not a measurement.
{"series": "Adsorption of HNMe2 on amorphous Al₂O₃", "what_changes": "how the surface is ended", "about": "These values are gathered from the members' own records, and the series may have further members that aren't given here. A pair of members is compared in the methods that have both. The methods disagree on it if two put it in opposite orders, each by more than any stated margin, and it's otherwise too close to tell if one is within that margin. Signs are counted likewise. A percentage is null where the mean size is within the margin. Agreement between methods doesn't show that they're right.", "quantities": [{"quantity": "adsorption energy, in eV", "methods_and_checks": ["Plane-wave PAW DFT, with one adsorbate in a periodic slab's cell. A learned potential proposed the poses, r²SCAN+rVV10 relaxed the best, and the other functionals took its lowest structure, which they relaxed again on metals and left as it was elsewhere, so another form may be lower in them. Each value is for the lowest structure found in which the adsorbate stays whole, counted from the clean slab and the free adsorbate, and is negative for binding. A member that reacted in every start, or in effect in its lowest structure, is missing. Reactions weren't searched for and no barrier was calculated, so a member with no remark on a lower product may be only metastable too. Members can also differ in their cell, as each one's coverage shows, and unlike surfaces in their slab's thickness and in how fully they're ended."], "members": [{"member": "bare amorphous Al₂O₃", "note": "0.9 per nm²; N bonded to the surface's Al at 1.99 Å; its class is unchecked against measurements. ", "r²SCAN+rVV10": -1.91, "rev-vdW-DF2": -1.76, "RPBE-D3": -1.7, "HSE06-D3": -1.88, "ωB97M-V": -1.88}, {"member": "amorphous Al₂O₃ with 7.2 F per nm²", "note": "0.9 per nm²; N bonded to the surface's Al at 2.01 Å; counted from a metastable form of the clean slab; its class is unchecked against measurements", "r²SCAN+rVV10": -2.06, "rev-vdW-DF2": -1.93, "RPBE-D3": -1.92, "HSE06-D3": -2.03, "ωB97M-V": -2.08}, {"member": "amorphous Al₂O₃ with 7.2 OH per nm²", "note": "0.9 per nm²; N bonded to the surface's Al at 2.06 Å; counted from a metastable form of the clean slab; its class is unchecked against measurements", "r²SCAN+rVV10": -1.51, "rev-vdW-DF2": -1.38, "RPBE-D3": -1.4, "HSE06-D3": -1.45, "ωB97M-V": -1.55}], "agreement": {"margin": 0.05, "all methods": {"on_each_member's_sign": {"agree": 3, "disagree": 0}, "on_each_pair's_order": {"agree": 3, "disagree": 0}}, "rev-vdW-DF2 against r²SCAN+rVV10": {"on_each_member's_sign": {"agree": 3, "disagree": 0}, "on_each_pair's_order": {"agree": 3, "disagree": 0}, "mean_difference": 0.137, "mean_absolute_difference_as_percent_of_the_mean_size": 7.5, "mean_absolute_difference_in_changes_between_members_as_percent_of_their_mean_size": 3.6}, "RPBE-D3 against r²SCAN+rVV10": {"on_each_member's_sign": {"agree": 3, "disagree": 0}, "on_each_pair's_order": {"agree": 3, "disagree": 0}, "mean_difference": 0.153, "mean_absolute_difference_as_percent_of_the_mean_size": 8.4, "mean_absolute_difference_in_changes_between_members_as_percent_of_their_mean_size": 18.2}, "HSE06-D3 against r²SCAN+rVV10": {"on_each_member's_sign": {"agree": 3, "disagree": 0}, "on_each_pair's_order": {"agree": 3, "disagree": 0}, "mean_difference": 0.04, "mean_absolute_difference_as_percent_of_the_mean_size": 2.2, "mean_absolute_difference_in_changes_between_members_as_percent_of_their_mean_size": 5.5}, "ωB97M-V against r²SCAN+rVV10": {"on_each_member's_sign": {"agree": 3, "disagree": 0}, "on_each_pair's_order": {"agree": 3, "disagree": 0}, "mean_difference": -0.01, "mean_absolute_difference_as_percent_of_the_mean_size": 1.6, "mean_absolute_difference_in_changes_between_members_as_percent_of_their_mean_size": 12.7}}}]}